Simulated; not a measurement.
{"material": "amorphous Si₄₆Al₃₈Sc₁₆ oxynitride with 23% N", "family": "silicate, aluminate and oxynitride glasses", "design": {"Al": 38, "Mg": 0, "Sr": 0, "La": 0, "Y": 0, "Sc": 16, "Ta": 0, "Ti": 0, "nitrogen": 23}, "nominal_atomic_percent": {"Si": 18.03, "Al": 14.89, "Sc": 6.27, "O": 46.82, "N": 13.99}, "method": "One small cell of this glass, which a learned potential quenched from the melt. r²SCAN in the DFT code relaxed the atoms without spin, in a cell whose volume the potential had set, and HSE06 was run on the result. A gap lies between a cell's highest filled and lowest empty levels at Γ, so tail and defect states count. The formation energy is from the elements' crystals and O₂ and N₂ molecules, with no correction. The quench is many orders of magnitude faster than any real melt's, and the glass has no hydrogen or pores, so a deposited film may be denser or lighter. This composition may crystallise, unmix or lose nitrogen when it is really melted.", "check_against_measurements": "None of these values has been checked against measurements.", "atoms_in_the_cell": {"Al": 12, "N": 11, "O": 37, "Sc": 5, "Si": 14}, "shows_crystalline_order": false, "formation_energy_ev_per_atom": -2.652, "r2scan_gap_ev": 3.574, "hse06_gap_ev": 4.835, "relaxation": {"converged": true, "steps": 7, "energy_change_ev": -0.106, "largest_force_left_ev_per_angstrom": 0.058}, "structure_from_the_learned_potential": {"cubic_cell_side_angstrom": 9.89, "positions_angstrom": {"Al": [[5.336, 0.06, 3.048], [6.885, 3.981, 0.256], [9.38, 8.603, 9.402], [1.118, 7.744, 4.619], [6.158, 3.347, 7.288], [8.961, 1.745, 7.08], [8.167, 8.313, 3.606], [6.769, 7.069, 8.998], [1.108, 5.914, 7.294], [4.058, 1.775, 0.305], [2.904, 0.728, 4.872], [4.953, 2.919, 4.635]], "N": [[4.681, 8.189, 3.06], [4.185, 4.269, 3.61], [9.212, 2.79, 5.593], [8.09, 8.09, 8.193], [2.419, 6.525, 3.893], [1.169, 3.992, 3.681], [3.702, 8.613, 8.105], [4.75, 5.857, 1.262], [0.354, 7.3, 6.276], [0.376, 2.246, 1.432], [9.31, 4.852, 1.571]], "O": [[5.272, 0.786, 1.453], [3.427, 0.917, 6.706], [5.735, 9.505, 6.586], [2.755, 0.505, 0.326], [1.857, 2.091, 5.466], [5.722, 3.936, 8.852], [0.337, 5.484, 8.823], [9.787, 2.073, 8.568], [7.827, 8.194, 5.346], [7.669, 6.88, 2.741], [6.711, 2.717, 4.556], [3.151, 2.988, 9.079], [4.639, 3.258, 6.352], [5.334, 6.468, 8.195], [7.656, 2.398, 0.277], [2.351, 0.855, 3.202], [0.045, 8.627, 3.484], [5.071, 0.967, 8.817], [7.185, 4.475, 6.454], [4.658, 1.151, 4.326], [2.625, 8.815, 4.902], [6.749, 4.414, 2.077], [7.08, 9.758, 3.446], [7.184, 1.871, 7.203], [2.181, 4.617, 1.62], [4.738, 3.272, 1.124], [1.414, 4.348, 6.414], [1.164, 8.79, 9.086], [8.334, 4.798, 4.122], [4.347, 7.122, 5.777], [9.038, 0.064, 6.529], [9.368, 7.348, 0.683], [2.872, 6.025, 7.833], [7.643, 5.584, 9.642], [8.844, 0.214, 0.374], [5.993, 8.132, 0.455], [3.25, 7.904, 0.731]], "Sc": [[2.832, 2.838, 7.167], [3.91, 4.842, 9.497], [6.626, 0.29, 0.152], [1.151, 0.323, 1.974], [7.073, 0.446, 5.504]], "Si": [[3.679, 7.594, 4.341], [0.732, 3.804, 2.014], [5.037, 4.49, 2.171], [4.702, 7.521, 1.445], [2.569, 4.942, 3.291], [0.851, 3.346, 5.193], [4.073, 7.091, 7.389], [9.22, 1.867, 0.18], [8.058, 5.343, 2.658], [9.281, 5.843, 0.165], [7.856, 3.723, 5.21], [4.53, 0.08, 7.508], [2.705, 8.918, 9.465], [8.844, 8.256, 6.64]]}}, "structure_relaxed_by_dft": {"cubic_cell_side_angstrom": 9.89, "positions_angstrom": {"Al": [[5.346, 0.059, 3.056], [6.856, 3.969, 0.285], [9.38, 8.589, 9.423], [1.107, 7.74, 4.61], [6.189, 3.341, 7.268], [8.973, 1.739, 7.105], [8.163, 8.312, 3.61], [6.775, 7.054, 8.988], [1.094, 5.903, 7.291], [4.063, 1.796, 0.27], [2.869, 0.728, 4.865], [4.948, 2.908, 4.629]], "N": [[4.667, 8.2, 3.055], [4.168, 4.242, 3.591], [9.201, 2.764, 5.593], [8.106, 8.064, 8.2], [2.417, 6.522, 3.883], [1.17, 3.978, 3.693], [3.696, 8.627, 8.096], [4.737, 5.859, 1.253], [0.357, 7.29, 6.271], [0.38, 2.228, 1.443], [9.313, 4.847, 1.589]], "O": [[5.273, 0.779, 1.441], [3.403, 0.924, 6.707], [5.709, 9.524, 6.539], [2.772, 0.529, 0.316], [1.849, 2.089, 5.472], [5.764, 3.949, 8.823], [0.313, 5.495, 8.819], [9.793, 2.081, 8.583], [7.834, 8.227, 5.357], [7.654, 6.873, 2.769], [6.702, 2.716, 4.56], [3.191, 3.017, 9.063], [4.65, 3.259, 6.349], [5.307, 6.472, 8.211], [7.66, 2.403, 0.269], [2.283, 0.867, 3.198], [0.041, 8.64, 3.469], [5.087, 0.966, 8.802], [7.201, 4.485, 6.446], [4.607, 1.155, 4.298], [2.619, 8.815, 4.886], [6.739, 4.415, 2.118], [7.079, 9.755, 3.453], [7.198, 1.856, 7.193], [2.17, 4.605, 1.632], [4.807, 3.283, 1.094], [1.416, 4.333, 6.415], [1.167, 8.793, 9.142], [8.37, 4.798, 4.133], [4.34, 7.128, 5.777], [9.06, 0.055, 6.562], [9.374, 7.349, 0.714], [2.866, 6.033, 7.832], [7.633, 5.582, 9.676], [8.825, 0.211, 0.361], [6.0, 8.139, 0.456], [3.261, 7.925, 0.733]], "Sc": [[2.836, 2.845, 7.148], [3.974, 4.877, 9.436], [6.622, 0.291, 0.135], [1.13, 0.291, 1.972], [7.127, 0.424, 5.523]], "Si": [[3.67, 7.603, 4.335], [0.734, 3.782, 2.029], [5.028, 4.497, 2.17], [4.698, 7.533, 1.446], [2.559, 4.935, 3.289], [0.832, 3.335, 5.203], [4.056, 7.104, 7.382], [9.22, 1.855, 0.185], [8.061, 5.342, 2.675], [9.277, 5.846, 0.183], [7.856, 3.713, 5.205], [4.529, 0.085, 7.496], [2.717, 8.939, 9.473], [8.859, 8.248, 6.649]]}}, "run_times": ["a learned potential's quench at 7 K/ps in LAMMPS, 4 melts to a run, 4 runs (398 atoms): 4,153 to 4,615 s each on 4 vCPUs (AMD EPYC).", "a learned potential's quench of 6 small cells in LAMMPS (79 atoms): 284 s on 4 vCPUs (AMD EPYC).", "r²SCAN relaxation, 6 runs (79 to 82 atoms): 27 to 58 s each on 16 vCPUs (AMD EPYC).", "r²SCAN single point, 6 runs (79 to 82 atoms): 8 to 13 s each on 16 vCPUs (AMD EPYC, Intel Xeon).", "HSE06 single point, 6 runs (79 to 82 atoms): 11 to 23 s each on 16 vCPUs (AMD EPYC)."]}